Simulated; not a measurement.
{"series": "Adsorption of aniline on NHx-ended nitrides, beyond DFT", "what_changes": "the nitride", "about": "These values are gathered from the members' own records, and the series may have further members that aren't given here. A pair of members is compared in the methods that have both. The methods disagree on it if two put it in opposite orders, each by more than any stated margin, and it's otherwise too close to tell if one is within that margin. Signs are counted likewise. A percentage is null where the mean size is within the margin. Agreement between methods doesn't show that they're right.", "quantities": [{"quantity": "adsorption energy, in eV", "methods_and_checks": ["Plane-wave PAW DFT, with one adsorbate in a periodic slab's cell. A learned potential proposed the poses, r²SCAN+rVV10 relaxed the best, and the other functionals took its lowest structure, which they relaxed again on metals and left as it was elsewhere, so another form may be lower in them. Each value is for the lowest structure found in which the adsorbate stays whole, counted from the clean slab and the free adsorbate, and is negative for binding. A member that reacted in every start, or in effect in its lowest structure, is missing. Reactions weren't searched for and no barrier was calculated, so a member with no remark on a lower product may be only metastable too. Members can also differ in their cell, as each one's coverage shows, and unlike surfaces in their slab's thickness and in how fully they're ended. The methods beyond DFT are single points on r²SCAN+rVV10's structures. The RPA takes the whole slab and PBEsol's orbitals, and rSE adds renormalised single excitations. A CCSD(T)-corrected value is RPA+rSE's on the slab, or failing that r²SCAN+rVV10's, plus CCSD(T)'s difference from it on a capped cluster."], "members": [{"member": "β-Si₃N₄(0001) with 6.0 NH₂ and 6.0 NH per nm²", "note": "0.7 per nm²; hydrogen-bonded; in r²SCAN+rVV10 its class is unchecked against measurements; in CCSD(T) its class is unchecked against measurements", "CCSD(T)-corrected": -0.56, "RPA+rSE": -0.6, "RPA": -0.49, "r²SCAN+rVV10": -0.67, "rev-vdW-DF2": -0.58, "RPBE-D3": -0.69, "HSE06-D3": -0.71, "ωB97M-V": -0.67}, {"member": "TiN(111), with a full layer of NH in the places of the next N", "note": "1.1 per nm²; no bond to the surface; in r²SCAN+rVV10 its class is unchecked against measurements; in RPA its class is unchecked against measurements", "RPA": -0.47, "r²SCAN+rVV10": -0.6, "rev-vdW-DF2": -0.5, "vdW-DF2": -0.51}], "agreement": {"margin": 0.05, "all methods": {"on_each_member's_sign": {"agree": 2, "disagree": 0}, "on_each_pair's_order": {"agree": 0, "disagree": 0, "too_close_to_tell": 1}}, "r²SCAN+rVV10 against RPA": {"on_each_member's_sign": {"agree": 2, "disagree": 0}, "on_each_pair's_order": {"agree": 0, "disagree": 0, "too_close_to_tell": 1}, "mean_difference": -0.155, "mean_absolute_difference_as_percent_of_the_mean_size": 32.3, "mean_absolute_difference_in_changes_between_members_as_percent_of_their_mean_size": null}, "rev-vdW-DF2 against RPA": {"on_each_member's_sign": {"agree": 2, "disagree": 0}, "on_each_pair's_order": {"agree": 0, "disagree": 0, "too_close_to_tell": 1}, "mean_difference": -0.06, "mean_absolute_difference_as_percent_of_the_mean_size": 12.5, "mean_absolute_difference_in_changes_between_members_as_percent_of_their_mean_size": null}}}]}